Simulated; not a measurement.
{"series": "Thermal ALD on CoSi₂(110) from Co(CH2CHCH2)(CO)3", "what_changes": "the co-reactant", "about": "These values are gathered from the members' own records, and the series may have further members that aren't given here. A pair of members is compared in the methods that have both. The methods disagree on it if two put it in opposite orders, each by more than any stated margin, and it's otherwise too close to tell if one is within that margin. Signs are counted likewise. A percentage is null where the mean size is within the margin. Agreement between methods doesn't show that they're right.", "quantities": [{"quantity": "the lowest temperature at which the film grows, limited or not, in K", "methods_and_checks": ["Our own mean-field simulations of thermal ALD on one face of the film, every 25 °C from 50 to 650 °C, with rate constants from plane-wave DFT: rev-vdW-DF2's structures and vibrations, and each functional's single points. Doses are 10 Pa of the precursor for 2 s and 100 Pa of each co-reactant for 10 s. optB88-vdW is close kin to rev-vdW-DF2, and RPBE has no dispersion, which can give a molecule a false barrier to landing. The model has only the film's own surface and buries free carbon only where a quantity says so, so it can miss the decomposition that ends a real window. It assumes that by-products never return, so that an uphill cycle can run, that a dose of Si or B limits itself, and that just one layer of a compound film can react in a cycle, and mixes freely. It also assumes that H and a co-reactant's own species don't crowd the precursor's, though in DFT's layers they do. Many windows rest on that, so a note gives rev-vdW-DF2's value with shared crowding where it differs. Each cycle has its own list of steps, whose choice can change a carbon-bearing precursor's growth hundreds of times, and decide whether there is any. A full layer can jam, since a step's products need their whole size in it, which can give a false lack of growth. Growth can be very sensitive to those sizes: making one residue 7% smaller cut one cycle's a hundredfold, and giving fragments that differ only in H their own sizes, in place of one, moved some onsets by over 200 K, in several functionals alike. Growth counts as the film's where it's near its composition, the precursor doesn't go on depositing with its residues, and no one foreign solid stays favoured, with over one atom a nm² of its foreign elements on the face, through all the doses (in unlimited growth, the precursor's) of the last cycle, or of most of the last ones where they swing. One usually is after some dose, so a real film may be impure. Growth doesn't count as self-limited where a longer dose of the precursor, or of a co-reactant with Al or Zn, was found to raise the deposit steeply, to several layers. All four functionals put every checked deposition from a halide, a carbonyl or RuO4 too far uphill, by about half of its enthalpy's mean size, so a lack of growth, or etching, may be false even where they agree. This model missed our pass mark against published processes (70% of each outcome right, and temperatures within 50 K, better than guessing their median and 75% in order). So did an earlier version, whose cases guided its changes. It ran at its own doses, on flat faces, and is fitted to no case, but wasn't built blind to any. Growth counted, self-limited or not, at any temperature that the paper tried, unless one foreign solid stayed favoured. The figures are rev-vdW-DF2's. Its new cases are too few for a pass. Of 6 processes that grew the metal, it grew it in 3, but all of those are just old cases with one more dose. In 6 that grew an oxide or a nitride, it grew no metal, but nothing else either. For 7 precursors, its temperatures of decomposition were a mean 219 K from the published ones (42% of the absolute temperature; +162 K with its sign), or 120 K (23%; +40 K) if their carbon can become graphite, against 85 K for guessing their median. Many of the published ones are only upper bounds, and one is disputed. On the old cases, which are no test of the changes, it grew the metal in 19 of the 24 that did (RPBE in 4, and rev-vdW-DF2 in 2 if every adsorbate crowds every other), and wrongly in 3 of the 11 that didn't. It was off by 78 K (16%; +58 K) in 18 lowest reported temperatures of growth, against 47 K for guessing, and by 267 K (50%; +255 K) in 8 of decomposition, or 126 K (24%; +37 K) with graphite, against 86 K. Temperatures outside 50 to 650 °C count as those ends, and without graphite 9 of the 15 precursors didn't decompose below 650 °C. Most of the processes that grew the metal burn the ligands of Ru, Rh or Ir, and none confirms the model's growth from a chloride, or of a silicide or an aluminide. The model also missed our pass mark on published processes for Co, Cu, Ni, Pt, W and four nitrides, with no silicide or aluminide among them. They were listed beforehand, but the model was then changed after runs on closely related cycles, and a few weren't calculated. In rev-vdW-DF2 it grew the metal in 13 of 15 that did (7 if every adsorbate crowds every other, and 4 in RPBE), though two of those were only a Cu precursor's own decomposition. The count stayed at 13 until more of nitrogen's steps were added, which made it 14, but that came after these results had been seen, so the gain is no test. It grew the metal in just 2 of 12 more that had been set aside as poorer tests. It grew a conducting nitride in 2 of 10 that did, and only from 450 °C. Of 28 that gave an oxide, another nitride or nothing, it wrongly grew the conductor in 11 (4 with that crowding), and nothing in 14. With O₂ or O₃ as the only co-reactant, all 12 processes of Co, Cu, Ni and W really gave oxides, but it gave the metal in 7. It was off by a mean 122 K (23% of the absolute temperature; +89 K with its sign) in 11 lowest reported temperatures of growth, most of all on the nitrides, against 79 K for guessing their median. In 11 temperatures of decomposition, many only bounds and none on Cu or Ni, it was off by 264 K (51%; +264 K), or 135 K (26%; +84 K) with graphite, against 66 K. Those figures count as 650 °C the 2 that didn't grow below that, and the 7 that didn't decompose (1 with graphite)."], "members": [{"member": "Si2Cl6 and then H2", "note": "None up to 923 K in rev-vdW-DF2, r²SCAN+rVV10, optB88-vdW and RPBE. The cycles already deposit from 648 K in rev-vdW-DF2 (solid C), 673 K in r²SCAN+rVV10 (solid C) and 648 K in optB88-vdW (solid C), and only the favouring of that solid keeps this from counting. How much of it would form wasn't calculated. The precursor's carbon has no sink in the model's main runs, so any that stays shuts the face, and limits the growth by assumption. A lack of deposition by the precursor alone, or a window's upper end, is therefore no sign that it's stable. In the other limit, if its carbon can also become graphite with no barrier, which may be too easy, the precursor alone first goes on depositing at 475 °C in rev-vdW-DF2. Only bare C atoms and chains become graphite, so any other fragments can jam the face, and delay that by over 100 K."}, {"member": "Si2H6", "note": "None up to 923 K in rev-vdW-DF2, r²SCAN+rVV10, optB88-vdW and RPBE. The precursor's carbon has no sink in the model's main runs, so any that stays shuts the face, and limits the growth by assumption. A lack of deposition by the precursor alone, or a window's upper end, is therefore no sign that it's stable. In the other limit, if its carbon can also become graphite with no barrier, which may be too easy, the precursor alone first goes on depositing at 475 °C in rev-vdW-DF2. Only bare C atoms and chains become graphite, so any other fragments can jam the face, and delay that by over 100 K."}, {"member": "Si3H8", "note": "None up to 923 K in rev-vdW-DF2, r²SCAN+rVV10, optB88-vdW and RPBE. The precursor's carbon has no sink in the model's main runs, so any that stays shuts the face, and limits the growth by assumption. A lack of deposition by the precursor alone, or a window's upper end, is therefore no sign that it's stable. In the other limit, if its carbon can also become graphite with no barrier, which may be too easy, the precursor alone first goes on depositing at 475 °C in rev-vdW-DF2. Only bare C atoms and chains become graphite, so any other fragments can jam the face, and delay that by over 100 K."}, {"member": "SiCl4 and then H2", "note": "None up to 923 K in rev-vdW-DF2, r²SCAN+rVV10, optB88-vdW and RPBE. The cycles already deposit from 648 K in rev-vdW-DF2 (solid C) and 673 K in r²SCAN+rVV10 (solid C), and only the favouring of that solid keeps this from counting. How much of it would form wasn't calculated. The precursor's carbon has no sink in the model's main runs, so any that stays shuts the face, and limits the growth by assumption. A lack of deposition by the precursor alone, or a window's upper end, is therefore no sign that it's stable. In the other limit, if its carbon can also become graphite with no barrier, which may be too easy, the precursor alone first goes on depositing at 475 °C in rev-vdW-DF2. Only bare C atoms and chains become graphite, so any other fragments can jam the face, and delay that by over 100 K."}, {"member": "SiH2Cl2", "note": "None up to 923 K in r²SCAN+rVV10 and RPBE. With shared crowding, none. The cycles already deposit from 723 K in rev-vdW-DF2 (solid C), 773 K in r²SCAN+rVV10 (solid C) and 698 K in optB88-vdW (solid C), and only the favouring of that solid keeps this from counting. How much of it would form wasn't calculated. The precursor's carbon has no sink in the model's main runs, so any that stays shuts the face, and limits the growth by assumption. A lack of deposition by the precursor alone, or a window's upper end, is therefore no sign that it's stable. In the other limit, if its carbon can also become graphite with no barrier, which may be too easy, the precursor alone first goes on depositing at 475 °C in rev-vdW-DF2. Only bare C atoms and chains become graphite, so any other fragments can jam the face, and delay that by over 100 K. At 50 °C in rev-vdW-DF2 the cycles don't settle, but swing, and their mean is given. Such swings need the model's uniform layer, and may not be real. Near or below the simulated amounts of SiCl*, DFT's layers rebuild the face or react, so their saturation is unsure, and a real face may go on reacting.", "rev-vdW-DF2": 923.0, "optB88-vdW": 823.0}, {"member": "SiH2I2", "note": "None up to 923 K in rev-vdW-DF2, r²SCAN+rVV10, optB88-vdW and RPBE. The cycles already deposit from 723 K in rev-vdW-DF2 (solid C), 798 K in r²SCAN+rVV10 (solid C) and 698 K in optB88-vdW (solid C), and only the favouring of that solid keeps this from counting. How much of it would form wasn't calculated. The precursor's carbon has no sink in the model's main runs, so any that stays shuts the face, and limits the growth by assumption. A lack of deposition by the precursor alone, or a window's upper end, is therefore no sign that it's stable. In the other limit, if its carbon can also become graphite with no barrier, which may be too easy, the precursor alone first goes on depositing at 475 °C in rev-vdW-DF2. Only bare C atoms and chains become graphite, so any other fragments can jam the face, and delay that by over 100 K. "}, {"member": "SiH3CH3", "note": "None up to 923 K in rev-vdW-DF2, r²SCAN+rVV10, optB88-vdW and RPBE. The precursor's carbon has no sink in the model's main runs, so any that stays shuts the face, and limits the growth by assumption. A lack of deposition by the precursor alone, or a window's upper end, is therefore no sign that it's stable. In the other limit, if its carbon can also become graphite with no barrier, which may be too easy, the precursor alone first goes on depositing at 475 °C in rev-vdW-DF2. Only bare C atoms and chains become graphite, so any other fragments can jam the face, and delay that by over 100 K."}, {"member": "SiH3Cl", "note": "None up to 923 K in rev-vdW-DF2, r²SCAN+rVV10, optB88-vdW and RPBE. The precursor's carbon has no sink in the model's main runs, so any that stays shuts the face, and limits the growth by assumption. A lack of deposition by the precursor alone, or a window's upper end, is therefore no sign that it's stable. In the other limit, if its carbon can also become graphite with no barrier, which may be too easy, the precursor alone first goes on depositing at 475 °C in rev-vdW-DF2. Only bare C atoms and chains become graphite, so any other fragments can jam the face, and delay that by over 100 K. Near or below the simulated amounts of SiCl*, DFT's layers rebuild the face or react, so their saturation is unsure, and a real face may go on reacting."}, {"member": "SiH3N(CH3)2", "note": "None up to 923 K in rev-vdW-DF2, r²SCAN+rVV10, optB88-vdW and RPBE. The precursor's carbon has no sink in the model's main runs, so any that stays shuts the face, and limits the growth by assumption. A lack of deposition by the precursor alone, or a window's upper end, is therefore no sign that it's stable. In the other limit, if its carbon can also become graphite with no barrier, which may be too easy, the precursor alone first goes on depositing at 475 °C in rev-vdW-DF2. Only bare C atoms and chains become graphite, so any other fragments can jam the face, and delay that by over 100 K."}, {"member": "SiH4", "note": "None up to 923 K in rev-vdW-DF2, r²SCAN+rVV10, optB88-vdW and RPBE. The precursor's carbon has no sink in the model's main runs, so any that stays shuts the face, and limits the growth by assumption. A lack of deposition by the precursor alone, or a window's upper end, is therefore no sign that it's stable. In the other limit, if its carbon can also become graphite with no barrier, which may be too easy, the precursor alone first goes on depositing at 475 °C in rev-vdW-DF2. Only bare C atoms and chains become graphite, so any other fragments can jam the face, and delay that by over 100 K."}, {"member": "SiH4 and then H2", "note": "None up to 923 K in RPBE. With shared crowding, 748 K. The cycles already deposit from 673 K in rev-vdW-DF2 (solid SiC), 648 K in r²SCAN+rVV10 (solid SiC) and 673 K in optB88-vdW (solid SiC), and only the favouring of that solid keeps this from counting. How much of it would form wasn't calculated. The precursor's carbon has no sink in the model's main runs, so any that stays shuts the face, and limits the growth by assumption. A lack of deposition by the precursor alone, or a window's upper end, is therefore no sign that it's stable. In the other limit, if its carbon can also become graphite with no barrier, which may be too easy, the precursor alone first goes on depositing at 475 °C in rev-vdW-DF2. Only bare C atoms and chains become graphite, so any other fragments can jam the face, and delay that by over 100 K.", "rev-vdW-DF2": 773.0, "r²SCAN+rVV10": 773.0, "optB88-vdW": 798.0}, {"member": "SiHCl3 and then H2", "note": "None up to 923 K in rev-vdW-DF2, r²SCAN+rVV10, optB88-vdW and RPBE. The precursor's carbon has no sink in the model's main runs, so any that stays shuts the face, and limits the growth by assumption. A lack of deposition by the precursor alone, or a window's upper end, is therefore no sign that it's stable. In the other limit, if its carbon can also become graphite with no barrier, which may be too easy, the precursor alone first goes on depositing at 475 °C in rev-vdW-DF2. Only bare C atoms and chains become graphite, so any other fragments can jam the face, and delay that by over 100 K. Up to 400 °C the film is etched as CoCl2 in only some functionals (400 °C in RPBE), so that may be their error."}], "agreement": {"margin": 25.0, "all methods": {"on_each_member's_sign": {"agree": 2, "disagree": 0}, "on_each_pair's_order": {"agree": 0, "disagree": 0, "too_close_to_tell": 1}}, "optB88-vdW against rev-vdW-DF2": {"on_each_member's_sign": {"agree": 2, "disagree": 0}, "on_each_pair's_order": {"agree": 0, "disagree": 0, "too_close_to_tell": 1}, "mean_difference": -37.5, "mean_absolute_difference_as_percent_of_the_mean_size": 7.4, "mean_absolute_difference_in_changes_between_members_as_percent_of_their_mean_size": 83.3}}}, {"quantity": "the width of the film's window of self-limited growth up to 400 °C, in K (25 for each temperature in it)", "methods_and_checks": ["Our own mean-field simulations of thermal ALD on one face of the film, every 25 °C from 50 to 650 °C, with rate constants from plane-wave DFT: rev-vdW-DF2's structures and vibrations, and each functional's single points. Doses are 10 Pa of the precursor for 2 s and 100 Pa of each co-reactant for 10 s. optB88-vdW is close kin to rev-vdW-DF2, and RPBE has no dispersion, which can give a molecule a false barrier to landing. The model has only the film's own surface and buries free carbon only where a quantity says so, so it can miss the decomposition that ends a real window. It assumes that by-products never return, so that an uphill cycle can run, that a dose of Si or B limits itself, and that just one layer of a compound film can react in a cycle, and mixes freely. It also assumes that H and a co-reactant's own species don't crowd the precursor's, though in DFT's layers they do. Many windows rest on that, so a note gives rev-vdW-DF2's value with shared crowding where it differs. Each cycle has its own list of steps, whose choice can change a carbon-bearing precursor's growth hundreds of times, and decide whether there is any. A full layer can jam, since a step's products need their whole size in it, which can give a false lack of growth. Growth can be very sensitive to those sizes: making one residue 7% smaller cut one cycle's a hundredfold, and giving fragments that differ only in H their own sizes, in place of one, moved some onsets by over 200 K, in several functionals alike. Growth counts as the film's where it's near its composition, the precursor doesn't go on depositing with its residues, and no one foreign solid stays favoured, with over one atom a nm² of its foreign elements on the face, through all the doses (in unlimited growth, the precursor's) of the last cycle, or of most of the last ones where they swing. One usually is after some dose, so a real film may be impure. Growth doesn't count as self-limited where a longer dose of the precursor, or of a co-reactant with Al or Zn, was found to raise the deposit steeply, to several layers. All four functionals put every checked deposition from a halide, a carbonyl or RuO4 too far uphill, by about half of its enthalpy's mean size, so a lack of growth, or etching, may be false even where they agree. This model missed our pass mark against published processes (70% of each outcome right, and temperatures within 50 K, better than guessing their median and 75% in order). So did an earlier version, whose cases guided its changes. It ran at its own doses, on flat faces, and is fitted to no case, but wasn't built blind to any. Growth counted, self-limited or not, at any temperature that the paper tried, unless one foreign solid stayed favoured. The figures are rev-vdW-DF2's. Its new cases are too few for a pass. Of 6 processes that grew the metal, it grew it in 3, but all of those are just old cases with one more dose. In 6 that grew an oxide or a nitride, it grew no metal, but nothing else either. For 7 precursors, its temperatures of decomposition were a mean 219 K from the published ones (42% of the absolute temperature; +162 K with its sign), or 120 K (23%; +40 K) if their carbon can become graphite, against 85 K for guessing their median. Many of the published ones are only upper bounds, and one is disputed. On the old cases, which are no test of the changes, it grew the metal in 19 of the 24 that did (RPBE in 4, and rev-vdW-DF2 in 2 if every adsorbate crowds every other), and wrongly in 3 of the 11 that didn't. It was off by 78 K (16%; +58 K) in 18 lowest reported temperatures of growth, against 47 K for guessing, and by 267 K (50%; +255 K) in 8 of decomposition, or 126 K (24%; +37 K) with graphite, against 86 K. Temperatures outside 50 to 650 °C count as those ends, and without graphite 9 of the 15 precursors didn't decompose below 650 °C. Most of the processes that grew the metal burn the ligands of Ru, Rh or Ir, and none confirms the model's growth from a chloride, or of a silicide or an aluminide. The model also missed our pass mark on published processes for Co, Cu, Ni, Pt, W and four nitrides, with no silicide or aluminide among them. They were listed beforehand, but the model was then changed after runs on closely related cycles, and a few weren't calculated. In rev-vdW-DF2 it grew the metal in 13 of 15 that did (7 if every adsorbate crowds every other, and 4 in RPBE), though two of those were only a Cu precursor's own decomposition. The count stayed at 13 until more of nitrogen's steps were added, which made it 14, but that came after these results had been seen, so the gain is no test. It grew the metal in just 2 of 12 more that had been set aside as poorer tests. It grew a conducting nitride in 2 of 10 that did, and only from 450 °C. Of 28 that gave an oxide, another nitride or nothing, it wrongly grew the conductor in 11 (4 with that crowding), and nothing in 14. With O₂ or O₃ as the only co-reactant, all 12 processes of Co, Cu, Ni and W really gave oxides, but it gave the metal in 7. It was off by a mean 122 K (23% of the absolute temperature; +89 K with its sign) in 11 lowest reported temperatures of growth, most of all on the nitrides, against 79 K for guessing their median. In 11 temperatures of decomposition, many only bounds and none on Cu or Ni, it was off by 264 K (51%; +264 K), or 135 K (26%; +84 K) with graphite, against 66 K. Those figures count as 650 °C the 2 that didn't grow below that, and the 7 that didn't decompose (1 with graphite)."], "members": [{"member": "Si2Cl6 and then H2", "note": "The precursor's carbon has no sink in the model's main runs, so any that stays shuts the face, and limits the growth by assumption. A lack of deposition by the precursor alone, or a window's upper end, is therefore no sign that it's stable. In the other limit, if its carbon can also become graphite with no barrier, which may be too easy, the precursor alone first goes on depositing at 475 °C in rev-vdW-DF2. Only bare C atoms and chains become graphite, so any other fragments can jam the face, and delay that by over 100 K.", "rev-vdW-DF2": 0.0, "r²SCAN+rVV10": 0.0, "optB88-vdW": 0.0, "RPBE": 0.0}, {"member": "Si2H6", "note": "The precursor's carbon has no sink in the model's main runs, so any that stays shuts the face, and limits the growth by assumption. A lack of deposition by the precursor alone, or a window's upper end, is therefore no sign that it's stable. In the other limit, if its carbon can also become graphite with no barrier, which may be too easy, the precursor alone first goes on depositing at 475 °C in rev-vdW-DF2. Only bare C atoms and chains become graphite, so any other fragments can jam the face, and delay that by over 100 K.", "rev-vdW-DF2": 0.0, "r²SCAN+rVV10": 0.0, "optB88-vdW": 0.0, "RPBE": 0.0}, {"member": "Si3H8", "note": "The precursor's carbon has no sink in the model's main runs, so any that stays shuts the face, and limits the growth by assumption. A lack of deposition by the precursor alone, or a window's upper end, is therefore no sign that it's stable. In the other limit, if its carbon can also become graphite with no barrier, which may be too easy, the precursor alone first goes on depositing at 475 °C in rev-vdW-DF2. Only bare C atoms and chains become graphite, so any other fragments can jam the face, and delay that by over 100 K.", "rev-vdW-DF2": 0.0, "r²SCAN+rVV10": 0.0, "optB88-vdW": 0.0, "RPBE": 0.0}, {"member": "SiCl4 and then H2", "note": "The precursor's carbon has no sink in the model's main runs, so any that stays shuts the face, and limits the growth by assumption. A lack of deposition by the precursor alone, or a window's upper end, is therefore no sign that it's stable. In the other limit, if its carbon can also become graphite with no barrier, which may be too easy, the precursor alone first goes on depositing at 475 °C in rev-vdW-DF2. Only bare C atoms and chains become graphite, so any other fragments can jam the face, and delay that by over 100 K.", "rev-vdW-DF2": 0.0, "r²SCAN+rVV10": 0.0, "optB88-vdW": 0.0, "RPBE": 0.0}, {"member": "SiH2Cl2", "note": "The precursor's carbon has no sink in the model's main runs, so any that stays shuts the face, and limits the growth by assumption. A lack of deposition by the precursor alone, or a window's upper end, is therefore no sign that it's stable. In the other limit, if its carbon can also become graphite with no barrier, which may be too easy, the precursor alone first goes on depositing at 475 °C in rev-vdW-DF2. Only bare C atoms and chains become graphite, so any other fragments can jam the face, and delay that by over 100 K. At 50 °C in rev-vdW-DF2 the cycles don't settle, but swing, and their mean is given. Such swings need the model's uniform layer, and may not be real. Near or below the simulated amounts of SiCl*, DFT's layers rebuild the face or react, so their saturation is unsure, and a real face may go on reacting.", "rev-vdW-DF2": 0.0, "r²SCAN+rVV10": 0.0, "optB88-vdW": 0.0, "RPBE": 0.0}, {"member": "SiH2I2", "note": "The precursor's carbon has no sink in the model's main runs, so any that stays shuts the face, and limits the growth by assumption. A lack of deposition by the precursor alone, or a window's upper end, is therefore no sign that it's stable. In the other limit, if its carbon can also become graphite with no barrier, which may be too easy, the precursor alone first goes on depositing at 475 °C in rev-vdW-DF2. Only bare C atoms and chains become graphite, so any other fragments can jam the face, and delay that by over 100 K. ", "rev-vdW-DF2": 0.0, "r²SCAN+rVV10": 0.0, "optB88-vdW": 0.0, "RPBE": 0.0}, {"member": "SiH3CH3", "note": "The precursor's carbon has no sink in the model's main runs, so any that stays shuts the face, and limits the growth by assumption. A lack of deposition by the precursor alone, or a window's upper end, is therefore no sign that it's stable. In the other limit, if its carbon can also become graphite with no barrier, which may be too easy, the precursor alone first goes on depositing at 475 °C in rev-vdW-DF2. Only bare C atoms and chains become graphite, so any other fragments can jam the face, and delay that by over 100 K.", "rev-vdW-DF2": 0.0, "r²SCAN+rVV10": 0.0, "optB88-vdW": 0.0, "RPBE": 0.0}, {"member": "SiH3Cl", "note": "The precursor's carbon has no sink in the model's main runs, so any that stays shuts the face, and limits the growth by assumption. A lack of deposition by the precursor alone, or a window's upper end, is therefore no sign that it's stable. In the other limit, if its carbon can also become graphite with no barrier, which may be too easy, the precursor alone first goes on depositing at 475 °C in rev-vdW-DF2. Only bare C atoms and chains become graphite, so any other fragments can jam the face, and delay that by over 100 K. Near or below the simulated amounts of SiCl*, DFT's layers rebuild the face or react, so their saturation is unsure, and a real face may go on reacting.", "rev-vdW-DF2": 0.0, "r²SCAN+rVV10": 0.0, "optB88-vdW": 0.0, "RPBE": 0.0}, {"member": "SiH3N(CH3)2", "note": "The precursor's carbon has no sink in the model's main runs, so any that stays shuts the face, and limits the growth by assumption. A lack of deposition by the precursor alone, or a window's upper end, is therefore no sign that it's stable. In the other limit, if its carbon can also become graphite with no barrier, which may be too easy, the precursor alone first goes on depositing at 475 °C in rev-vdW-DF2. Only bare C atoms and chains become graphite, so any other fragments can jam the face, and delay that by over 100 K.", "rev-vdW-DF2": 0.0, "r²SCAN+rVV10": 0.0, "optB88-vdW": 0.0, "RPBE": 0.0}, {"member": "SiH4", "note": "The precursor's carbon has no sink in the model's main runs, so any that stays shuts the face, and limits the growth by assumption. A lack of deposition by the precursor alone, or a window's upper end, is therefore no sign that it's stable. In the other limit, if its carbon can also become graphite with no barrier, which may be too easy, the precursor alone first goes on depositing at 475 °C in rev-vdW-DF2. Only bare C atoms and chains become graphite, so any other fragments can jam the face, and delay that by over 100 K.", "rev-vdW-DF2": 0.0, "r²SCAN+rVV10": 0.0, "optB88-vdW": 0.0, "RPBE": 0.0}, {"member": "SiH4 and then H2", "note": "The precursor's carbon has no sink in the model's main runs, so any that stays shuts the face, and limits the growth by assumption. A lack of deposition by the precursor alone, or a window's upper end, is therefore no sign that it's stable. In the other limit, if its carbon can also become graphite with no barrier, which may be too easy, the precursor alone first goes on depositing at 475 °C in rev-vdW-DF2. Only bare C atoms and chains become graphite, so any other fragments can jam the face, and delay that by over 100 K.", "rev-vdW-DF2": 0.0, "r²SCAN+rVV10": 0.0, "optB88-vdW": 0.0, "RPBE": 0.0}, {"member": "SiHCl3 and then H2", "note": "The precursor's carbon has no sink in the model's main runs, so any that stays shuts the face, and limits the growth by assumption. A lack of deposition by the precursor alone, or a window's upper end, is therefore no sign that it's stable. In the other limit, if its carbon can also become graphite with no barrier, which may be too easy, the precursor alone first goes on depositing at 475 °C in rev-vdW-DF2. Only bare C atoms and chains become graphite, so any other fragments can jam the face, and delay that by over 100 K. Up to 400 °C the film is etched as CoCl2 in only some functionals (400 °C in RPBE), so that may be their error.", "rev-vdW-DF2": 0.0, "r²SCAN+rVV10": 0.0, "optB88-vdW": 0.0, "RPBE": 0.0}], "agreement": {"margin": 25.0, "all methods but RPBE": {"on_each_member's_sign": {"agree": 0, "disagree": 0, "too_close_to_tell": 12}, "on_each_pair's_order": {"agree": 0, "disagree": 0, "too_close_to_tell": 66}}, "all methods": {"on_each_member's_sign": {"agree": 0, "disagree": 0, "too_close_to_tell": 12}, "on_each_pair's_order": {"agree": 0, "disagree": 0, "too_close_to_tell": 66}}, "r²SCAN+rVV10 against rev-vdW-DF2": {"on_each_member's_sign": {"agree": 0, "disagree": 0, "too_close_to_tell": 12}, "on_each_pair's_order": {"agree": 0, "disagree": 0, "too_close_to_tell": 66}, "mean_difference": 0.0, "mean_absolute_difference_as_percent_of_the_mean_size": null, "mean_absolute_difference_in_changes_between_members_as_percent_of_their_mean_size": null}, "optB88-vdW against rev-vdW-DF2": {"on_each_member's_sign": {"agree": 0, "disagree": 0, "too_close_to_tell": 12}, "on_each_pair's_order": {"agree": 0, "disagree": 0, "too_close_to_tell": 66}, "mean_difference": 0.0, "mean_absolute_difference_as_percent_of_the_mean_size": null, "mean_absolute_difference_in_changes_between_members_as_percent_of_their_mean_size": null}, "RPBE against rev-vdW-DF2": {"on_each_member's_sign": {"agree": 0, "disagree": 0, "too_close_to_tell": 12}, "on_each_pair's_order": {"agree": 0, "disagree": 0, "too_close_to_tell": 66}, "mean_difference": 0.0, "mean_absolute_difference_as_percent_of_the_mean_size": null, "mean_absolute_difference_in_changes_between_members_as_percent_of_their_mean_size": null}}}]}